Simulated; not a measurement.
{"series": "Competing phases: rock-salt MO with 4 Sr for M in 16 formula units, with its cations in a quasi-random order, stress-free", "what_changes": "M", "about": "These values are gathered from the members' own records, and the series may have further members that aren't given here. A pair of members is compared in the methods that have both. The methods disagree on it if two put it in opposite orders, each by more than any stated margin, and it's otherwise too close to tell if one is within that margin. Signs are counted likewise. A percentage is null where the mean size is within the margin. Agreement between methods doesn't show that they're right.", "quantities": [{"quantity": "its energy over the compounds into which it could split, in meV per formula unit", "methods_and_checks": ["DFT in VASP at 0 K, in small ordered cells, from structures that the learned potential PET-MAD proposed. Each functional has its own relaxations, but for HSE06, which is on the r²SCAN+rVV10 structures. For such cells it has no check against measurements. A doped cell is one arrangement in one shape of cell, either of which can decide the sign of a change."], "members": [{"member": "Ca", "r²SCAN+rVV10": 53.6, "PBEsol": 49.9, "LDA": 54.9, "HSE06": 51.3}, {"member": "Mg", "r²SCAN+rVV10": 431.6, "PBEsol": 368.4, "LDA": 389.2, "HSE06": 417.4}], "agreement": {"margin": 1.5, "all methods": {"on_each_member's_sign": {"agree": 2, "disagree": 0}, "on_each_pair's_order": {"agree": 1, "disagree": 0}}, "PBEsol against r²SCAN+rVV10": {"on_each_member's_sign": {"agree": 2, "disagree": 0}, "on_each_pair's_order": {"agree": 1, "disagree": 0}, "mean_difference": -33.5, "mean_absolute_difference_as_percent_of_the_mean_size": 13.8, "mean_absolute_difference_in_changes_between_members_as_percent_of_their_mean_size": 15.7}, "LDA against r²SCAN+rVV10": {"on_each_member's_sign": {"agree": 2, "disagree": 0}, "on_each_pair's_order": {"agree": 1, "disagree": 0}, "mean_difference": -20.6, "mean_absolute_difference_as_percent_of_the_mean_size": 9.0, "mean_absolute_difference_in_changes_between_members_as_percent_of_their_mean_size": 11.6}, "HSE06 against r²SCAN+rVV10": {"on_each_member's_sign": {"agree": 2, "disagree": 0}, "on_each_pair's_order": {"agree": 1, "disagree": 0}, "mean_difference": -8.25, "mean_absolute_difference_as_percent_of_the_mean_size": 3.4, "mean_absolute_difference_in_changes_between_members_as_percent_of_their_mean_size": 3.1}}}]}